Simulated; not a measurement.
{"formula": "Ag3BiS3", "space_group": "R3c", "property": "surface energy and band edges", "of": {"face": "(0 2 -2 1)", "terminations": ["half a plane of Ag, with S at 0.47 Å beneath it as cut", "half a plane of Ag, with Ag at 0.57 Å and Ag at 0.72 Å beneath it as cut"]}, "method": {"name": "r²SCAN on a slab", "program": "dft"}, "notes": ["The cut leaves half of one plane on each side, and a face that ends in a whole plane can have very different values.", "The cut breaks 8.7 Ag–S (2.46 to 2.74 Å) and 1.3 Bi–S (2.59 Å) bonds per nm², besides 2.7 Ag–Ag (3.12 Å) contacts, for the two new faces together.", "The slab's two sides differ, so its energy and stress are their means, and any pair of numbers is in the order of the terminations.", "The slab is bare and stoichiometric. A learned potential (PET-OMat) chose its cut and starting positions, from which r²SCAN relaxed it, with its middle held.", "The values leave out spin–orbit coupling.", "The remaining notes are on the crystal's structure and ground state.", "r²SCAN puts Cu's and Ag's filled d levels too high, so such a compound's gap is typically 0.6 to 1.1 eV too narrow, and can close.", "With spin–orbit coupling a gap in r²SCAN is usually too narrow, so it needn't be nearer the real one than the gap without."], "caution": "Some of these results are doubtful; see the notes after them.", "structure": {"cell": {"a": 11.275, "c": 8.705}, "sites": [["Ag", "18b", 0.0344, 0.3006, 0], ["Bi", "6a", 0, 0, 0.3194], ["S", "18b", 0.2132, 0.4414, 0.3288]], "relaxed_in": "r²SCAN", "starting_structure": "a guess, made by putting other elements into another crystal's structure, and relaxing or resizing it with learned potentials", "slab": {"atoms": 84, "thickness_A": 12.8, "surface_cell": {"a": 8.72, "b": 17.44, "gamma": 80.5}}}, "values": {"mean_surface_energy_J_per_m2": null, "ionisation_energy_eV": null, "electron_affinity_eV": null}, "ground_state": {"method": "r²SCAN", "program": "dft", "energy_above_hull_meV_per_atom": 16, "magnetic_order": "none"}, "notes_on_the_results": {"notes": ["More than 3.5 Å below the face, neighbouring atoms move 0.8 Å against each other as the slab relaxes, so it may no longer be a piece of this crystal. So its figures are unreliable, and none is given as a value.", "The remaining notes are on the crystal's structure and ground state.", "Another structure of this formula, one built by analogy with a form of Ag₃SbS₃, in space group P2_1/c, lies 11 meV per atom below the crystal."], "on_the_method": {"known_error": "None applies, since it gives no value."}}, "run_times": {"this_property": ["The learned potential PET-OMat, first guess at the structure, which DFT may not use (14 atoms): 13 s on 4 vCPUs (AMD EPYC).", "The learned potential PET-OMat, screening and relaxations of candidate slabs, 5 runs (at most 128 atoms): from 84 s (1 face) to 7.4 min (12 faces) on 16 vCPUs (AMD EPYC), summing to 17 min.", "r²SCAN single point, 24 runs: from 27 s (42 atoms, 9 k-points, cell with vacuum) to 16 min (140 atoms, 28 k-points, cell with vacuum) on 16 vCPUs (Intel Xeon), summing to 84 min.", "r²SCAN single point, 9 runs: from 14 s (14 atoms, 54 k-points) to 60 s (14 atoms, 120 k-points) on 4 vCPUs (Intel Xeon), summing to 4.6 min.", "r²SCAN relaxation in a fixed cell, 5 runs (cell with vacuum): from 30 s (28 atoms, 6 k-points, 8 steps) to 4.8 min (56 atoms, 6 k-points, 12 steps) on 16 vCPUs (Intel Xeon), summing to 9.6 min.", "r²SCAN single point with band energies (42 atoms, 9 k-points, bands at 20 k-points, cell with vacuum): 63 s on 16 vCPUs (Intel Xeon).", "r²SCAN single point with band energies, 2 runs (14 atoms, bands at 1 k-point): 11 s (3×3×3 k-mesh) and 17 s (54 k-points) on 4 vCPUs (Intel Xeon).", "HSE06 single point with band energies (14 atoms, 54 k-points, bands at 3 k-points): 90 s on 16 vCPUs (Intel Xeon).", "HSE06 single point (28 atoms, 4 k-points, cell with vacuum): 65 s on 16 vCPUs (Intel Xeon).", "Together these used 31 vCPU-hours.", "These runs were for 8 cuts of its faces together."]}}